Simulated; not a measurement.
{"formula": "AgTeO4", "space_group": "P2_1/c", "property": "a calculation that gave no result", "of": {"calculation": "magnetocrystalline anisotropy", "settings": {"functional": "r2SCAN", "self-consistent": false}}, "method": {"name": "magnetocrystalline anisotropy, for the crystal as relaxed in r²SCAN", "program": "dft"}, "notes": ["The remaining notes are on the crystal's structure and ground state.", "r²SCAN can choose the wrong magnetic order, or give one to a crystal that really has none."], "caution": "The crystal's structure or ground state is in some doubt; see the notes after the results.", "structure": {"cell": {"a": 5.679, "b": 4.829, "c": 5.393, "beta": 105.21}, "sites": [["Ag", "2a", 0, 0, 0], ["Te", "2d", 0.5, 0, 0.5], ["O", "4e", 0.1785, 0.1429, 0.3744], ["O", "4e", 0.3863, 0.6896, 0.2687]], "relaxed_in": "r²SCAN", "starting_structure": "a guess, made by putting other elements into another crystal's structure, and relaxing or resizing it with learned potentials"}, "ground_state": {"method": "r²SCAN", "program": "dft", "energy_above_hull_meV_per_atom": 0, "magnetic_order": "antiferromagnetic"}, "notes_on_the_results": {"notes": ["The anisotropy is not settled, since second variation couldn't be solved, and self-consistent runs alone aren't made for an order of so low a symmetry. The finest k-mesh has 60 points, with a smearing of 0.05 eV.", "The remaining notes are on the crystal's structure and ground state.", "Learned potentials relaxed some other structures of this formula and put them higher, and DFT didn't calculate them, so one may still be lower.", "Without a U, the gap in r²SCAN of a compound with moments on an open d shell can be several times too narrow."]}, "run_times": {"this_calculation": ["r²SCAN single point with force-theorem magnetic anisotropy, stopped by an error (24 atoms, 60 k-points, spin-polarised): 46 s on 16 vCPUs (AMD EPYC).", "r²SCAN single point (24 atoms, 60 k-points, spin-polarised): 26 s on 16 vCPUs (AMD EPYC).", "pymatgen, Ewald sums of magnetic dipoles: 1 s on 4 vCPUs (AMD EPYC).", "Together these used 19 vCPU-minutes."]}}